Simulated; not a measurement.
{"property": "segregation of a dopant, solute or vacancy to a planar fault", "host": "ZnSe", "host_structure": "zinc-blende", "fault": "intrinsic stacking fault on (1 1 1)", "guest": "In on a site of Zn, at a charge of +1", "series": ["Guests on sites of Zn at the intrinsic stacking fault on (1 1 1) in zinc-blende ZnSe"], "definition": "A segregation energy is that of the cell with the guest at a site, less that with it at the reference, 12.7 Å from the fault's middle. A negative one means that the fault binds the guest. The cell has a uniform background of opposite charge, and no free carriers. The record is for this charge alone, which needn't be the stable one. The fault is polar: in r²SCAN an electron's potential energy steps by +0.013 eV across it, as the height rises towards the cation face. So a positive guest lies 0.013 eV higher anywhere below the fault, until free carriers screen the step. Its energies are shifted to count from the crystal on the other side, with the repeated cell's own field taken out. Every method takes r²SCAN's step, so they agree more than they otherwise would.", "method": "r²SCAN, with plane waves and PAW, in a fixed periodic cell of 192 sites, in which the faults lie 26 Å apart and the guest 13.9 Å from its images. The learned potential PET-MAD, which knows no charge, relaxed 20 starts, with the guest or its neighbours pushed off each site. r²SCAN relaxed every atom, from each ideal site, shaken and without symmetry. The plane waves faded out smoothly about a cutoff of 450 eV, with Gaussian smearing of 0.01 eV, and energies are taken to zero width. The k-mesh was 2×2×1, shifted off Γ. The DFT code's search for lower electronic states ran on each final structure, and included magnetic ones. HSE06 and PBEsol repeated the main sites as single points on r²SCAN's structures, at 300 and 300 eV. The structures were scaled by 0.994 for PBEsol, which brings the pure host to that functional's own volume. There is no spin–orbit coupling, and no vibration or temperature. Neighbours are listed out to 2.99 Å, or to 1.22 times the nearest one's distance if that is more.", "known_errors": "No segregation energy has been checked against a measurement. Wider or longer cells moved ten guests' energies by 0.003 eV (3%) on average, and at most by 0.019. A search with about three times the starts, and harder shakes, changed one of 32 cases drawn at random by over 0.01 eV: an interstitial H, by 0.08. None of those guests had a lone pair.", "segregation_energy_on_the_site_nearest_the_fault's_middle_eV": {"r2SCAN": -0.015, "HSE06": -0.01, "PBEsol": -0.014}, "agreement": "A method is within 0.01 of zero, so the sign is unsure. They span 0.005, or 38% of their mean size.", "sites": [{"height_ang": 0.41, "segregation_energy_eV": {"r2SCAN": -0.015, "HSE06": -0.01, "PBEsol": -0.014}, "r2SCAN": {"without_the_guest": {"stacking": "hexagonal", "neighbours_ang": "4 Se at 2.457", "bader_charge_e": 0.84}, "neighbours_ang": "4 Se at 2.591", "move_off_the_site_ang": 0.0, "bader_charge_e": 1.17, "gap_on_a_mesh_that_misses_the_band_edges_eV": 2.37}}, {"height_ang": -2.87, "segregation_energy_eV": {"r2SCAN": 0.0, "HSE06": 0.004, "PBEsol": -0.001}, "r2SCAN": {"without_the_guest": {"stacking": "hexagonal", "neighbours_ang": "4 Se at 2.456", "bader_charge_e": 0.84}, "neighbours_ang": "4 Se at 2.590", "move_off_the_site_ang": 0.0, "bader_charge_e": 1.16, "gap_on_a_mesh_that_misses_the_band_edges_eV": 2.35}}, {"height_ang": 3.69, "segregation_energy_eV": {"r2SCAN": -0.009}, "r2SCAN": {"without_the_guest": {"stacking": "cubic", "neighbours_ang": "4 Se at 2.454", "bader_charge_e": 0.84}, "neighbours_ang": "4 Se at 2.588", "move_off_the_site_ang": 0.0, "bader_charge_e": 1.17, "gap_on_a_mesh_that_misses_the_band_edges_eV": 2.36}}, {"height_ang": 10.23, "segregation_energy_eV": {"r2SCAN": 0.0}, "r2SCAN": {"without_the_guest": {"stacking": "cubic", "neighbours_ang": "4 Se at 2.454", "bader_charge_e": 0.84}, "neighbours_ang": "4 Se at 2.589", "move_off_the_site_ang": 0.0, "bader_charge_e": 1.16, "gap_on_a_mesh_that_misses_the_band_edges_eV": 2.32}}, {"height_ang": -12.69, "role": "the reference", "stands_at_eV": 0.013, "r2SCAN": {"without_the_guest": {"stacking": "cubic", "neighbours_ang": "4 Se at 2.454", "bader_charge_e": 0.84}, "neighbours_ang": "4 Se at 2.589", "move_off_the_site_ang": 0.0, "bader_charge_e": 1.16, "gap_on_a_mesh_that_misses_the_band_edges_eV": 2.31}}], "clean_fault_r2SCAN": {"energy_mJ_per_m2": 18.9, "expansion_along_the_normal_ang": 0.024, "volume_for_each_site_ang3": 22.77}, "perfect_crystal_r2SCAN": {"space_group": "F-43m (216)", "unstrained_cell_to_which_the_indices_refer": {"a_ang": 5.667, "b_ang": 5.667, "c_ang": 5.667, "alpha": 90.0, "beta": 90.0, "gamma": 90.0}, "bulk_modulus_at_fixed_shape_and_sites_GPa": 65, "unstrained_gap_eV": 1.88}, "structures_r2SCAN": {"about": "The atoms are those nearest the guest, in Å from it, with z along the fault's normal.", "cell_ang": [[12.021, -6.94, 0.0], [0.0, 13.88, 0.0], [0.0, 0.0, 26.197]], "at_a_height_of_0.41_ang": ["In 0.000 0.000 0.000", "Se -2.114 -1.220 -0.866", "Se 0.000 2.441 -0.866", "Se 2.114 -1.220 -0.866", "Se 0.000 0.000 2.592", "Zn 2.061 3.518 0.028", "Zn 4.077 0.026 0.028", "Zn -2.016 -3.544 0.028", "Zn 2.016 -3.544 0.028", "Zn -4.077 0.026 0.028", "Zn -2.061 3.518 0.028", "Zn -2.064 -1.192 3.327", "Zn 0.000 2.383 3.327", "Zn 2.064 -1.192 3.327", "Zn 0.000 2.334 -3.367", "Zn -2.021 -1.167 -3.367", "Zn 2.021 -1.167 -3.367", "Se 0.000 0.000 -4.103"], "at_the_reference": ["In 0.000 0.000 0.000", "Se -0.001 0.000 2.588", "Se 2.112 1.220 -0.869", "Se -0.001 -2.439 -0.869", "Se -2.112 1.220 -0.869", "Zn 4.075 -0.028 0.020", "Zn 2.013 3.544 0.020", "Zn -2.063 -3.516 0.020", "Zn 2.062 -3.516 0.020", "Zn -4.076 -0.028 0.020", "Zn -2.014 3.544 0.020", "Zn 2.064 -1.192 3.318", "Zn -2.066 -1.192 3.319", "Zn 0.000 2.385 3.319", "Zn 2.015 1.163 -3.364", "Zn 0.000 -2.326 -3.364", "Zn -2.015 1.163 -3.364"]}, "run_times": ["r²SCAN relaxation of the perfect crystal, in the DFT code (2 atoms): 9 s on 8 vCPUs (AMD EPYC).", "r²SCAN relaxation of a fault, with single points of it and of the perfect crystal, in the DFT code, 2 runs (16 to 28 atoms): 96 to 167 s each on 16 vCPUs (AMD EPYC).", "a search of a guest's sites and forms on the learned potential PET-MAD (192 atoms): 72 s on 16 vCPUs (Intel Xeon).", "r²SCAN runs of the wide cell without a guest, in the DFT code, 2 runs (192 atoms): 80 to 373 s each on 16 vCPUs (AMD EPYC, Intel Xeon).", "r²SCAN relaxation and single point of a guest at one site, in the DFT code, 5 runs (192 atoms): 775 to 3,902 s each on 16 vCPUs (Intel Xeon).", "HSE06 single points on r²SCAN's structures, in the DFT code (192 atoms): 78 s on one H100.", "PBEsol search for the perfect crystal's volume, in the DFT code (2 atoms): 4 s on 8 vCPUs (AMD EPYC).", "PBEsol single points on r²SCAN's structures, in the DFT code, 3 runs (192 atoms): 216 to 360 s each on 16 vCPUs (Intel Xeon, Intel Xeon 6975P-C)."]}